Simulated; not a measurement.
{"material": "I4/mcm Zr₂Ni(110) on Fm-3m LiBr(100)", "family": "metals on semiconductors and insulators", "design": {"substrate": "LiBr", "film": "Zr2Ni", "fit": 1}, "method": "One abrupt interface between two stoichiometric slabs in vacuum, at 0 K, with the film strained to the substrate. Indices are on the axes of each space group's standard setting. Each crystal was relaxed beforehand in r²SCAN+rVV10 in VASP. The learned potential PET-MAD ranked its faces and endings, and with D3 chose the arrangement, and but for magnetic metals and some other magnets set the film's thinning and inner displacements and each slab's far face, which DFT holds as they are. r²SCAN+rVV10 in our DFT code (PAW, 480 eV, dipole correction) relaxed up to 6 Å on each side of the interface, and the same atoms of each slab alone, for up to three pairs of endings. The values are those of the pair with the highest work of separation less the cost of its two cuts, which is the potential's less what the bare slabs gain in DFT. Band edges are those of the unstrained bulk crystals in HSE06, plus any spin–orbit shift from r²SCAN in VASP, lined up by the atoms' potentials in each slab's middle, and followed to the interface along any field there.", "check_against_measurements": {"summary": "The barriers were compared with published measurements on 249 pairs, whatever face was measured and with a pair's two barriers related by its measured gap, and were 0.45 eV off for electrons and 0.53 for holes (root mean square), with the largest misses on wide gaps. Their differences between two substrates under one metal beat predicting none, though for electrons only narrowly without the gaps of over 5 eV, but those between two metals on one substrate didn't: they were 0.44 eV off against 0.38, though 70% of those measured at 0.2 eV or more had the right sign. The works were compared with those of 62 pairs, mostly from liquid drops on ceramics or glass and then raised by 28% (the median by which the solid metals' calculated surface energies exceed their liquids' measured surface tensions), and were 0.76 J/m² too high on average, most of all on nitrides, SiC and diamond, and their differences were worse than predicting none (1.04 against 0.54 J/m²). The dipole is unchecked. Where two metals' barriers were calculated to differ by 0.65 eV or more, the measured difference was typically a third of that, so a ranking of metals is the calculation's, and may not hold in real contacts. The 25 electron barriers that were calculated at 0.6 eV or less, with 1.5 eV or more for holes, were 0.5 eV too low on average. About a fifth of the library was added after this comparison: most of its magnets, ordered alloys and semimetals, every crystal of over 24 atoms, and those with Pr, Nd or a noble gas. Eleven electron barriers with those metals, seven of them Cr's, were then 0.77 eV off, or 0.43 without Cr on BN, which was 2.2 eV too low. Three more were stopped unfinished.", "properties": {"electron barrier": {"bar": "missed, with an error in a change of substrate of 0.63 eV, against a bar of 0.40 and 1.31 for predicting no change", "least_change_taken_as_resolved": "0.65 eV"}, "hole barrier": {"bar": "missed, with an error in a change of substrate of 0.80 eV, against a bar of 0.40 and 1.71 for predicting no change", "least_change_taken_as_resolved": "0.8 eV"}}, "failed": {"a barrier's change between two metals on one substrate": "an error of 0.44 eV, against a bar of 0.40 and 0.38 for predicting no change", "work of separation": "an error in a change of 1.04 J/m², against a bar of 0.45 and 0.54 for predicting no change"}}, "known_limit": "Against measurements of liquid metals on crystals with a gap, this method's works of separation did worse than predicting no change. They are those of ideal, clean faces, and can be many times the measured ones, above all on diamond, SiC and nitrides. Our DFT code often warns that a k-mesh, which is shifted off Γ, lacks the crystal's symmetry. For 107 bulk crystals with that warning, the HSE06 gaps were within 0.1 eV of VASP's. Its effect on the slabs is untested.", "warnings": ["Nothing tests how far the two crystals would react in time, or whether this interface could be grown. Other faces, endings or oxygen contents can give very different values."], "caution": "Some of these results are doubtful; see the notes after them.", "substrate": {"formula": "LiBr", "space_group": "Fm-3m", "lattice_lengths_A": [5.442, 5.442, 5.442], "face": "(100)", "cells_in_the_ending": 1, "outer_planes_before_relaxing": "LiBr, LiBr at 2.7 Å", "on_the_relaxed_bare_face": "each element's outermost atom lies at a depth of 0.0 Å for Br and 0.2 Å for Li", "hse06_gap_eV": 6.13, "r2scan_rvv10_gap_without_spin_orbit_coupling_eV": 5.91, "spin_orbit_coupling_included": true, "bare_ionisation_energy_eV": 7.07, "bare_electron_affinity_eV": 0.93}, "film": {"formula": "Zr2Ni", "space_group": "I4/mcm", "lattice_lengths_A": [6.451, 6.451, 5.235], "face": "(110)", "cells_in_the_ending": 1, "outer_planes_before_relaxing": "Zr₂, Zr at 1.5 Å, Ni₂ at 2.3 Å", "on_the_relaxed_bare_face": "each element's outermost atom lies at a depth of 0.0 Å for Zr and 2.0 Å for Ni", "note": "The lattice lengths are the unstrained crystal's, and the bare levels the strained film's.", "bare_work_function_eV": 3.53}, "fit": "3 cells of Zr₂Ni(110) on 5 of LiBr(100), with [1-11] along [001], in 74.0 Å² and 124 atoms; the film is strained by +3.5% and −0.1% in the plane and −1.9% along its normal", "values": {"electron_barrier_eV": 2.15, "hole_barrier_eV": 3.98, "work_of_separation_J_per_m2": 0.76, "shortest_distance_across_A": 2.89, "interface_dipole_eV": 0.45}, "standard_errors": {}, "definitions": {"electron_barrier_eV": "The substrate's conduction edge less the Fermi level.", "hole_barrier_eV": "The Fermi level less the substrate's valence edge.", "work_of_separation_J_per_m2": "The energy to part the interface into two relaxed slabs, with the film still strained.", "shortest_distance_across_A": "The shortest distance between an atom of the substrate and one of the film.", "interface_dipole_eV": "How far joining raises the film's levels against the substrate's, from where a common vacuum level puts them."}, "search": ["the learned potential PET-MAD, with D3's dispersion, relaxed 32 placings of 2 pairs of endings, and has a work of separation of 1.04 J/m² for this one", "LiBr ends, before relaxing and in one cell of its face, in LiBr, LiBr at 2.7 Å", "Zr₂Ni ends, before relaxing and in one cell of its face, in Zr₂, Zr at 1.5 Å, Ni₂ at 2.3 Å"], "other_endings": ["in the same DFT with Zr₂Ni ending in Zr, Ni₂ at 0.8 Å, Zr at 1.6 Å, which ranks 0.18 J/m² behind: electron barrier 2.34 eV, hole barrier 3.79 eV, dipole +0.36 eV and work of separation 0.59 J/m², with a bare work function of 3.64 eV for Zr₂Ni and Ni–Li nearest across (its joined cell's furthest atom, of Li, moved 1.43 Å; less sure, for a rearranged joined cell)"], "bonding": "shortest distance across 2.89 Å (Zr–Br, the film's atom first); contacts within 1.17 times their covalent radii and 0.7 Å of both atoms' shortest: Zr–Br 10.8 per nm² at 2.89–3.15 Å, Zr–Li 24.3 per nm² at 3.05–3.54 Å", "structure": {"cell_A": [[3.848, 3.848, 0.0], [-11.543, 7.696, 0.0], [0.0, 0.0, 44.8]], "symbols": "Li Br Li Br Li Br Li Br Li Br Li Br Li Br Li Br Li Br Li Br Li Br Li Br Li Br Li Br Li Br Li Br Li Br Li Br Li Br Li Br Li Br Li Br Li Br Li Br Li Br Li Br Li Br Li Br Li Br Li Br Li Br Li Br Li Br Li Br Li Br Zr Ni Ni Zr Zr Zr Zr Ni Ni Zr Zr Zr Zr Ni Ni Zr Zr Zr Zr Ni Ni Zr Zr Zr Zr Ni Ni Zr Zr Zr Zr Ni Ni Zr Zr Zr Zr Ni Ni Zr Zr Zr Zr Ni Ni Zr Zr Zr Zr Ni Ni Zr Zr Zr", "substrate_atoms": 70, "positions_from_the_learned_potential_A": [[-11.54, 7.7, 7.24], [-5.77, 9.62, 7.0], [-5.76, 9.63, 9.71], [-7.69, 11.54, 9.8], [-7.7, 7.7, 12.48], [-5.77, 9.62, 12.48], [-5.77, 9.62, 15.2], [-7.7, 7.7, 15.2], [-7.7, 7.7, 17.92], [-5.77, 9.62, 17.92], [-5.79, 9.53, 20.46], [-7.8, 7.67, 20.77], [-8.0, 7.59, 23.51], [-5.92, 9.38, 23.34], [-3.85, 7.7, 7.24], [-1.92, 5.77, 7.0], [-1.91, 5.78, 9.71], [-3.85, 7.69, 9.8], [-3.85, 3.85, 12.48], [-1.92, 5.77, 12.48], [-1.92, 5.77, 15.2], [-3.85, 3.85, 15.2], [-3.85, 3.85, 17.92], [-1.92, 5.77, 17.92], [-1.85, 5.73, 20.43], [-3.82, 3.86, 20.72], [-3.85, 4.05, 23.2], [-1.74, 5.79, 23.57], [-7.69, 7.7, 7.24], [-5.77, 5.77, 7.0], [-5.76, 5.78, 9.71], [-7.69, 7.69, 9.8], [-3.85, 7.7, 12.48], [-5.77, 5.77, 12.48], [-5.77, 5.77, 15.2], [-3.85, 7.7, 15.2], [-3.85, 7.7, 17.92], [-5.77, 5.77, 17.92], [-5.89, 5.77, 20.46], [-3.88, 7.59, 20.77], [-3.99, 7.4, 23.52], [-6.03, 5.62, 23.41], [0.0, 3.85, 7.24], [-9.62, 9.62, 7.0], [-9.61, 9.63, 9.71], [0.0, 3.84, 9.8], [0.0, 0.0, 12.48], [1.92, 1.92, 12.48], [1.92, 1.92, 15.2], [0.0, 0.0, 15.2], [0.0, 0.0, 17.92], [1.92, 1.92, 17.92], [1.87, 2.03, 20.43], [0.01, 0.04, 20.76], [-11.33, 7.72, 23.27], [1.94, 2.17, 23.6], [-3.85, 3.85, 7.24], [-1.92, 1.92, 7.0], [-1.91, 1.93, 9.71], [-3.85, 3.84, 9.8], [-0.0, 3.85, 12.48], [-1.92, 1.92, 12.48], [-1.92, 1.92, 15.2], [-0.0, 3.85, 15.2], [-0.0, 3.85, 17.92], [-1.92, 1.92, 17.92], [-1.87, 1.98, 20.44], [0.07, 3.92, 20.71], [0.58, 4.51, 24.18], [-1.53, 2.3, 23.53], [1.65, 2.38, 37.8], [-7.34, 9.43, 37.16], [-0.28, 0.46, 37.18], [-9.26, 7.5, 36.37], [-8.44, 10.5, 34.96], [0.19, 1.94, 34.97], [-9.26, 7.51, 33.44], [-0.28, 0.45, 32.69], [-7.33, 9.43, 32.69], [1.64, 2.38, 31.93], [-7.79, 7.95, 30.45], [-6.86, 10.93, 30.44], [1.59, 2.33, 28.96], [-7.3, 9.45, 28.2], [-0.32, 0.42, 28.18], [-9.21, 7.55, 27.34], [-8.55, 10.41, 26.17], [0.07, 1.86, 26.04], [-3.48, 3.66, 37.8], [-0.93, 3.02, 37.16], [-1.56, 5.59, 37.18], [1.0, 4.94, 36.37], [-2.03, 4.09, 34.96], [-1.1, 7.08, 34.97], [1.0, 4.94, 33.44], [-1.56, 5.58, 32.69], [-0.92, 3.02, 32.69], [-3.49, 3.66, 31.93], [-1.41, 1.5, 30.43], [-0.48, 4.49, 30.44], [-3.5, 3.62, 28.92], [-1.0, 2.95, 28.16], [-1.62, 5.52, 28.15], [0.9, 4.83, 27.34], [-2.18, 3.88, 25.96], [-1.12, 6.95, 26.1], [-4.77, 8.79, 37.8], [-6.06, 4.3, 37.16], [-6.69, 6.87, 37.18], [-4.13, 6.22, 36.37], [-7.16, 5.37, 34.96], [-6.23, 8.36, 34.97], [-4.13, 6.22, 33.44], [-6.69, 6.86, 32.69], [-6.05, 4.3, 32.69], [-4.77, 8.79, 31.93], [-2.65, 6.66, 30.44], [-5.56, 5.81, 30.43], [-4.7, 8.86, 28.96], [-6.01, 4.32, 28.17], [-6.6, 6.96, 28.2], [-4.08, 6.28, 27.33], [-6.98, 5.56, 26.15], [-6.01, 8.62, 26.09]], "relaxed_positions_A": [[-11.54, 7.7, 7.24], [-5.77, 9.62, 7.0], [-5.76, 9.63, 9.71], [-7.69, 11.54, 9.8], [-7.7, 7.7, 12.48], [-5.77, 9.62, 12.48], [-5.77, 9.62, 15.2], [-7.7, 7.7, 15.2], [-7.7, 7.7, 17.92], [-5.77, 9.62, 17.92], [-5.7, 9.48, 20.63], [-7.76, 7.71, 20.61], [-8.76, 7.62, 24.41], [-5.88, 9.39, 23.39], [-3.85, 7.7, 7.24], [-1.92, 5.77, 7.0], [-1.91, 5.78, 9.71], [-3.85, 7.69, 9.8], [-3.85, 3.85, 12.48], [-1.92, 5.77, 12.48], [-1.92, 5.77, 15.2], [-3.85, 3.85, 15.2], [-3.85, 3.85, 17.92], [-1.92, 5.77, 17.92], [-1.88, 5.78, 20.52], [-3.8, 3.85, 20.66], [-3.91, 3.96, 23.14], [-1.73, 5.76, 23.52], [-7.69, 7.7, 7.24], [-5.77, 5.77, 7.0], [-5.76, 5.78, 9.71], [-7.69, 7.69, 9.8], [-3.85, 7.7, 12.48], [-5.77, 5.77, 12.48], [-5.77, 5.77, 15.2], [-3.85, 7.7, 15.2], [-3.85, 7.7, 17.92], [-5.77, 5.77, 17.92], [-5.92, 5.84, 20.63], [-3.84, 7.61, 20.61], [-3.99, 6.78, 24.3], [-5.98, 5.58, 23.4], [0.0, 3.85, 7.24], [-9.62, 9.62, 7.0], [-9.61, 9.63, 9.71], [0.0, 3.84, 9.8], [0.0, 0.0, 12.48], [1.92, 1.92, 12.48], [1.92, 1.92, 15.2], [0.0, 0.0, 15.2], [0.0, 0.0, 17.92], [1.92, 1.92, 17.92], [1.94, 1.96, 20.53], [0.02, 0.04, 20.69], [-11.43, 7.59, 23.2], [1.91, 2.15, 23.54], [-3.85, 3.85, 7.24], [-1.92, 1.92, 7.0], [-1.91, 1.93, 9.71], [-3.85, 3.84, 9.8], [0.0, 3.85, 12.48], [-1.92, 1.92, 12.48], [-1.92, 1.92, 15.2], [0.0, 3.85, 15.2], [0.0, 3.85, 17.92], [-1.92, 1.92, 17.92], [-1.85, 1.99, 20.59], [0.07, 3.91, 20.6], [0.61, 4.52, 24.34], [-1.58, 2.26, 23.5], [1.66, 2.41, 37.81], [-7.32, 9.46, 37.18], [-0.26, 0.49, 37.19], [-9.25, 7.53, 36.39], [-8.42, 10.53, 34.98], [0.2, 1.97, 34.98], [-9.24, 7.54, 33.46], [-0.26, 0.48, 32.7], [-7.31, 9.46, 32.7], [1.66, 2.4, 31.95], [-7.77, 7.97, 30.46], [-6.85, 10.96, 30.45], [1.58, 2.35, 29.03], [-7.28, 9.48, 28.26], [-0.32, 0.43, 28.25], [-9.2, 7.57, 27.43], [-8.59, 10.44, 26.24], [0.08, 1.8, 26.08], [-3.47, 3.69, 37.81], [-0.91, 3.05, 37.18], [-1.55, 5.62, 37.19], [1.01, 4.96, 36.39], [-2.01, 4.12, 34.98], [-1.08, 7.1, 34.98], [1.02, 4.97, 33.46], [-1.54, 5.61, 32.7], [-0.9, 3.04, 32.7], [-3.47, 3.69, 31.95], [-1.41, 1.53, 30.44], [-0.48, 4.53, 30.45], [-3.5, 3.65, 28.96], [-0.99, 2.96, 28.18], [-1.61, 5.57, 28.23], [0.87, 4.82, 27.38], [-2.19, 3.96, 26.01], [-1.08, 6.95, 26.12], [-4.75, 8.82, 37.81], [-6.04, 4.33, 37.18], [-6.68, 6.9, 37.19], [-4.12, 6.25, 36.39], [-7.14, 5.4, 34.98], [-6.21, 8.39, 34.98], [-4.11, 6.25, 33.46], [-6.67, 6.89, 32.7], [-6.03, 4.33, 32.7], [-4.75, 8.82, 31.95], [-2.63, 6.69, 30.46], [-5.54, 5.84, 30.47], [-4.65, 8.89, 29.02], [-5.98, 4.37, 28.2], [-6.57, 6.98, 28.26], [-4.02, 6.34, 27.41], [-6.96, 5.6, 26.16], [-6.0, 8.6, 26.17]], "largest_force_eV_per_A": 0.038}, "notes_on_the_results": {"warnings": ["The joined cell has rearranged, moving an atom of Li in LiBr by 1.5 Å, and another search could end elsewhere."]}, "run_times": ["structure search with the learned potential PET-MAD and D3 (124 atoms): 139 s on 16 vCPUs (AMD EPYC).", "r²SCAN+rVV10 potentials and edges of a bulk crystal in our DFT code (2 atoms): 5 s on 16 vCPUs (AMD EPYC).", "HSE06 band edges of a bulk crystal in our DFT code (2 atoms): 5 s on 16 vCPUs (AMD EPYC).", "r²SCAN+rVV10 relaxation of a slab in our DFT code, 5 runs (54 to 124 atoms): 63 to 728 s each on 16 vCPUs (AMD EPYC).", "r²SCAN+rVV10 single point of a slab in our DFT code, 5 runs (54 to 124 atoms): 59 to 387 s each on 16 vCPUs (AMD EPYC, Intel Xeon)."]}